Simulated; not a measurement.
{"series": "Paramagnetic pairs with F on a site of O in Hf₀.₅Zr₀.₅O₂ in hafnia's polar orthorhombic form, with Hf and Zr in alternate (001) planes, at the charge -1", "what_changes": "its partner (a small v is a vacancy)", "about": "These values are gathered from the members' own records, and the series may have further members that aren't given here. A pair of members is compared in the methods that have both. The methods disagree on it if two put it in opposite orders, each by more than any stated margin, and it's otherwise too close to tell if one is within that margin. Signs are counted likewise. A percentage is null where the mean size is within the margin. Agreement between methods doesn't show that they're right.", "quantities": [{"quantity": "the principal hyperfine coupling of ¹⁷⁷Hf, for the shell and along the axis where it's largest in HSE06, in MHz", "methods_and_checks": ["These are calculated by DFT in VASP, in HSE06, a dielectric-dependent PBE0, r²SCAN and PBEsol, all at HSE06's static structure, with no spin–orbit coupling. Even in the hybrids, a small isotropic part can be off by tens of per cent or more for that reason, as each record's tests on radicals show. Each cell has one k-point. For the same spin density a coupling goes as 1/S. Against measured couplings, HSE06's median error in size was 7% for nuclei other than transition-metal guests' own, which passed our check, and 39% for those, which missed it: d³ and d⁵ ions were too small, and the d⁷ and d⁸ ions of Co, Ni and Cu too large."], "members": [{"member": "Al_Hf, S = 1/2", "note": "on site 2 of O's 4 kinds (2 Hf and 1 Zr at a mean 2.11 Å in the crystal); a small coupling of Zr is rough; the PAW file's error in its metal's a is large", "HSE06": -12.9, "DD-PBE0": -12.3, "r²SCAN": -16.9}, {"member": "Al_Zr, S = 1/2", "note": "on site 1 of O's 4 kinds (1 Hf and 2 Zr at a mean 2.11 Å in the crystal); a small coupling of Zr is rough; the PAW file's error in its metal's a is large", "HSE06": 31.5, "DD-PBE0": 32.1, "r²SCAN": 29.0, "PBEsol": 32.4}, {"member": "F_O, S = 1/2", "note": "on site 1 of O's 4 kinds (1 Hf and 2 Zr at a mean 2.11 Å in the crystal) and site 1 of O's 4 kinds (1 Hf and 2 Zr at a mean 2.11 Å in the crystal); a small coupling of Zr is rough; the PAW file's error in its metal's a is large; never the lowest charge", "HSE06": 18.9, "DD-PBE0": 19.7, "r²SCAN": 19.4, "PBEsol": 23.4}, {"member": "Ga_Hf, S = 1/2", "note": "on site 2 of O's 4 kinds (2 Hf and 1 Zr at a mean 2.11 Å in the crystal); a small coupling of Zr is rough; never the lowest charge", "HSE06": 7.09, "DD-PBE0": 7.32, "r²SCAN": 6.39, "PBEsol": 7.33}, {"member": "H_i, S = 1/2", "note": "on site 1 of O's 4 kinds (1 Hf and 2 Zr at a mean 2.11 Å in the crystal); a small coupling of Zr is rough; the PAW file's error in its metal's a is large; never the lowest charge", "HSE06": 17.9, "DD-PBE0": 18.3, "r²SCAN": 16.0, "PBEsol": 18.4}, {"member": "La_Hf, S = 1/2", "note": "on site 1 of O's 4 kinds (1 Hf and 2 Zr at a mean 2.11 Å in the crystal); a small coupling of Zr is rough; the PAW file's error in its metal's a is large", "HSE06": 29.9, "DD-PBE0": 30.1, "r²SCAN": 26.9, "PBEsol": 29.0}, {"member": "La_Zr, S = 1/2", "note": "on site 1 of O's 4 kinds (1 Hf and 2 Zr at a mean 2.11 Å in the crystal); a small coupling of Zr is rough; the PAW file's error in its metal's a is large; never the lowest charge", "HSE06": 26.3, "DD-PBE0": 26.6, "r²SCAN": 22.6, "PBEsol": 25.7}, {"member": "N_O, S = 1/2", "note": "on site 1 of O's 4 kinds (1 Hf and 2 Zr at a mean 2.11 Å in the crystal) and site 4 of O's 4 kinds (2 Hf and 2 Zr at a mean 2.19 Å in the crystal); a small coupling of Zr is rough; the PAW file's error in its metal's a is large", "HSE06": 26.5, "DD-PBE0": 26.7, "r²SCAN": 22.4, "PBEsol": 24.7}, {"member": "Sc_Hf, S = 1/2", "note": "on site 2 of O's 4 kinds (2 Hf and 1 Zr at a mean 2.11 Å in the crystal); a small coupling of Zr is rough; the PAW file's error in its metal's a is large", "HSE06": -15.1, "DD-PBE0": -14.3, "r²SCAN": -18.6, "PBEsol": -8.15}, {"member": "Ta_Hf, S = 1/2", "note": "on site 3 of O's 4 kinds (2 Hf and 2 Zr at a mean 2.19 Å in the crystal); a small coupling of Zr is rough; the PAW file's error in its metal's a is large; never the lowest charge", "HSE06": -10.6, "DD-PBE0": -10.4, "r²SCAN": -11.0, "PBEsol": -8.61}, {"member": "Ti_Hf, S = 1", "note": "on site 2 of O's 4 kinds (2 Hf and 1 Zr at a mean 2.11 Å in the crystal); a small coupling of Zr is rough; the PAW file's error in its metal's a is large", "HSE06": 4.89, "DD-PBE0": 5.22, "r²SCAN": 5.3, "PBEsol": 8.17}, {"member": "W_Hf, S = 1", "note": "on site 2 of O's 4 kinds (2 Hf and 1 Zr at a mean 2.11 Å in the crystal); a small coupling of Zr is rough; the PAW file's error in its metal's a is large", "HSE06": 2.98, "DD-PBE0": 3.31, "r²SCAN": 1.91, "PBEsol": 5.71}, {"member": "Y_Hf, S = 1/2", "note": "on site 1 of O's 4 kinds (1 Hf and 2 Zr at a mean 2.11 Å in the crystal); a small coupling of Zr is rough; the PAW file's error in its metal's a is large; never the lowest charge", "HSE06": 28.9, "DD-PBE0": 29.2, "r²SCAN": 25.5, "PBEsol": 27.6}, {"member": "Y_Zr, S = 1/2", "note": "on site 1 of O's 4 kinds (1 Hf and 2 Zr at a mean 2.11 Å in the crystal); a small coupling of Zr is rough; the PAW file's error in its metal's a is large; never the lowest charge", "HSE06": 26.7, "DD-PBE0": 27.0, "r²SCAN": 23.0, "PBEsol": 25.7}]}, {"quantity": "the principal hyperfine coupling of ¹⁷O, for the shell and along the axis where it's largest in HSE06, in MHz", "methods_and_checks": ["These are calculated by DFT in VASP, in HSE06, a dielectric-dependent PBE0, r²SCAN and PBEsol, all at HSE06's static structure, with no spin–orbit coupling. Even in the hybrids, a small isotropic part can be off by tens of per cent or more for that reason, as each record's tests on radicals show. Each cell has one k-point. For the same spin density a coupling goes as 1/S. Against measured couplings, HSE06's median error in size was 7% for nuclei other than transition-metal guests' own, which passed our check, and 39% for those, which missed it: d³ and d⁵ ions were too small, and the d⁷ and d⁸ ions of Co, Ni and Cu too large."], "members": [{"member": "Al_Hf, S = 1/2", "note": "on site 2 of O's 4 kinds (2 Hf and 1 Zr at a mean 2.11 Å in the crystal); a small coupling of Zr is rough; the PAW file's error in its metal's a is large", "HSE06": -28.1, "DD-PBE0": -28.0, "r²SCAN": -29.5, "PBEsol": -23.0}, {"member": "Al_Zr, S = 1/2", "note": "on site 1 of O's 4 kinds (1 Hf and 2 Zr at a mean 2.11 Å in the crystal); a small coupling of Zr is rough; the PAW file's error in its metal's a is large", "HSE06": -21.0, "DD-PBE0": -20.8, "r²SCAN": -26.3, "PBEsol": -16.5}, {"member": "F_O, S = 1/2", "note": "on site 1 of O's 4 kinds (1 Hf and 2 Zr at a mean 2.11 Å in the crystal) and site 1 of O's 4 kinds (1 Hf and 2 Zr at a mean 2.11 Å in the crystal); a small coupling of Zr is rough; the PAW file's error in its metal's a is large; never the lowest charge", "HSE06": -17.8, "DD-PBE0": -17.8, "r²SCAN": -23.2, "PBEsol": -16.5}, {"member": "Ga_Hf, S = 1/2", "note": "on site 2 of O's 4 kinds (2 Hf and 1 Zr at a mean 2.11 Å in the crystal); a small coupling of Zr is rough; never the lowest charge", "HSE06": -137.0, "DD-PBE0": -136.0, "r²SCAN": -132.0, "PBEsol": -123.0}, {"member": "H_i, S = 1/2", "note": "on site 1 of O's 4 kinds (1 Hf and 2 Zr at a mean 2.11 Å in the crystal); a small coupling of Zr is rough; the PAW file's error in its metal's a is large; never the lowest charge", "HSE06": -11.1, "DD-PBE0": -11.2, "r²SCAN": -12.2, "PBEsol": -11.0}, {"member": "La_Hf, S = 1/2", "note": "on site 1 of O's 4 kinds (1 Hf and 2 Zr at a mean 2.11 Å in the crystal); a small coupling of Zr is rough; the PAW file's error in its metal's a is large", "HSE06": -17.5, "DD-PBE0": -17.3, "r²SCAN": -23.2, "PBEsol": -13.4}, {"member": "La_Zr, S = 1/2", "note": "on site 1 of O's 4 kinds (1 Hf and 2 Zr at a mean 2.11 Å in the crystal); a small coupling of Zr is rough; the PAW file's error in its metal's a is large; never the lowest charge", "HSE06": -14.9, "DD-PBE0": -14.8, "r²SCAN": -19.4, "PBEsol": -11.4}, {"member": "N_O, S = 1/2", "note": "on site 1 of O's 4 kinds (1 Hf and 2 Zr at a mean 2.11 Å in the crystal) and site 4 of O's 4 kinds (2 Hf and 2 Zr at a mean 2.19 Å in the crystal); a small coupling of Zr is rough; the PAW file's error in its metal's a is large", "HSE06": -15.2, "DD-PBE0": -15.1, "r²SCAN": -19.8, "PBEsol": -11.4}, {"member": "Sc_Hf, S = 1/2", "note": "on site 2 of O's 4 kinds (2 Hf and 1 Zr at a mean 2.11 Å in the crystal); a small coupling of Zr is rough; the PAW file's error in its metal's a is large", "HSE06": -29.0, "DD-PBE0": -28.8, "r²SCAN": -29.9, "PBEsol": -23.1}, {"member": "Ta_Hf, S = 1/2", "note": "on site 3 of O's 4 kinds (2 Hf and 2 Zr at a mean 2.19 Å in the crystal); a small coupling of Zr is rough; the PAW file's error in its metal's a is large; never the lowest charge", "HSE06": -21.1, "DD-PBE0": -21.3, "r²SCAN": -27.7, "PBEsol": -19.6}, {"member": "Ti_Hf, S = 1", "note": "on site 2 of O's 4 kinds (2 Hf and 1 Zr at a mean 2.11 Å in the crystal); a small coupling of Zr is rough; the PAW file's error in its metal's a is large", "HSE06": 3.59, "DD-PBE0": 3.52, "r²SCAN": 1.91, "PBEsol": 3.9}, {"member": "W_Hf, S = 1", "note": "on site 2 of O's 4 kinds (2 Hf and 1 Zr at a mean 2.11 Å in the crystal); a small coupling of Zr is rough; the PAW file's error in its metal's a is large", "HSE06": -7.61, "DD-PBE0": -7.66, "r²SCAN": -11.7, "PBEsol": -7.32}, {"member": "Y_Hf, S = 1/2", "note": "on site 1 of O's 4 kinds (1 Hf and 2 Zr at a mean 2.11 Å in the crystal); a small coupling of Zr is rough; the PAW file's error in its metal's a is large; never the lowest charge", "HSE06": -16.5, "DD-PBE0": -16.3, "r²SCAN": -21.8, "PBEsol": -12.5}, {"member": "Y_Zr, S = 1/2", "note": "on site 1 of O's 4 kinds (1 Hf and 2 Zr at a mean 2.11 Å in the crystal); a small coupling of Zr is rough; the PAW file's error in its metal's a is large; never the lowest charge", "HSE06": -14.9, "DD-PBE0": -14.8, "r²SCAN": -19.5, "PBEsol": -11.4}], "agreement": {"margin": 1.0, "all methods": {"on_each_member's_sign": {"agree": 14, "disagree": 0}, "on_each_pair's_order": {"agree": 79, "disagree": 0, "too_close_to_tell": 12}}, "DD-PBE0 against HSE06": {"on_each_member's_sign": {"agree": 14, "disagree": 0}, "on_each_pair's_order": {"agree": 84, "disagree": 0, "too_close_to_tell": 7}, "mean_difference": 0.127, "mean_absolute_difference_as_percent_of_the_mean_size": 0.7, "mean_absolute_difference_in_changes_between_members_as_percent_of_their_mean_size": 1.0}, "r²SCAN against HSE06": {"on_each_member's_sign": {"agree": 14, "disagree": 0}, "on_each_pair's_order": {"agree": 83, "disagree": 0, "too_close_to_tell": 8}, "mean_difference": -3.3, "mean_absolute_difference_as_percent_of_the_mean_size": 15.8, "mean_absolute_difference_in_changes_between_members_as_percent_of_their_mean_size": 12.6}, "PBEsol against HSE06": {"on_each_member's_sign": {"agree": 14, "disagree": 0}, "on_each_pair's_order": {"agree": 80, "disagree": 0, "too_close_to_tell": 11}, "mean_difference": 3.71, "mean_absolute_difference_as_percent_of_the_mean_size": 14.6, "mean_absolute_difference_in_changes_between_members_as_percent_of_their_mean_size": 14.0}}}, {"quantity": "the principal hyperfine coupling of ⁹¹Zr, for the shell and along the axis where it's largest in HSE06, in MHz", "methods_and_checks": ["These are calculated by DFT in VASP, in HSE06, a dielectric-dependent PBE0, r²SCAN and PBEsol, all at HSE06's static structure, with no spin–orbit coupling. Even in the hybrids, a small isotropic part can be off by tens of per cent or more for that reason, as each record's tests on radicals show. Each cell has one k-point. For the same spin density a coupling goes as 1/S. Against measured couplings, HSE06's median error in size was 7% for nuclei other than transition-metal guests' own, which passed our check, and 39% for those, which missed it: d³ and d⁵ ions were too small, and the d⁷ and d⁸ ions of Co, Ni and Cu too large."], "members": [{"member": "Al_Hf, S = 1/2", "note": "on site 2 of O's 4 kinds (2 Hf and 1 Zr at a mean 2.11 Å in the crystal); a small coupling of Zr is rough; the PAW file's error in its metal's a is large", "HSE06": 68.5, "DD-PBE0": 72.5, "r²SCAN": 51.6, "PBEsol": 37.1}, {"member": "Al_Zr, S = 1/2", "note": "on site 1 of O's 4 kinds (1 Hf and 2 Zr at a mean 2.11 Å in the crystal); a small coupling of Zr is rough; the PAW file's error in its metal's a is large", "HSE06": 80.6, "DD-PBE0": 82.9, "r²SCAN": 63.1, "PBEsol": 49.2}, {"member": "F_O, S = 1/2", "note": "on site 1 of O's 4 kinds (1 Hf and 2 Zr at a mean 2.11 Å in the crystal) and site 1 of O's 4 kinds (1 Hf and 2 Zr at a mean 2.11 Å in the crystal); a small coupling of Zr is rough; the PAW file's error in its metal's a is large; never the lowest charge", "HSE06": -46.4, "DD-PBE0": -43.8, "r²SCAN": -45.7, "PBEsol": -43.3}, {"member": "Ga_Hf, S = 1/2", "note": "on site 2 of O's 4 kinds (2 Hf and 1 Zr at a mean 2.11 Å in the crystal); a small coupling of Zr is rough; never the lowest charge", "HSE06": -4.4, "DD-PBE0": -4.13, "r²SCAN": -3.99, "PBEsol": -5.14}, {"member": "H_i, S = 1/2", "note": "on site 1 of O's 4 kinds (1 Hf and 2 Zr at a mean 2.11 Å in the crystal); a small coupling of Zr is rough; the PAW file's error in its metal's a is large; never the lowest charge", "HSE06": 157.0, "DD-PBE0": 162.0, "r²SCAN": 139.0, "PBEsol": 92.8}, {"member": "La_Hf, S = 1/2", "note": "on site 1 of O's 4 kinds (1 Hf and 2 Zr at a mean 2.11 Å in the crystal); a small coupling of Zr is rough; the PAW file's error in its metal's a is large", "HSE06": 93.4, "DD-PBE0": 91.0, "r²SCAN": 74.5, "PBEsol": 61.0}, {"member": "La_Zr, S = 1/2", "note": "on site 1 of O's 4 kinds (1 Hf and 2 Zr at a mean 2.11 Å in the crystal); a small coupling of Zr is rough; the PAW file's error in its metal's a is large; never the lowest charge", "HSE06": 108.0, "DD-PBE0": 110.0, "r²SCAN": 91.8, "PBEsol": 73.6}, {"member": "N_O, S = 1/2", "note": "on site 1 of O's 4 kinds (1 Hf and 2 Zr at a mean 2.11 Å in the crystal) and site 4 of O's 4 kinds (2 Hf and 2 Zr at a mean 2.19 Å in the crystal); a small coupling of Zr is rough; the PAW file's error in its metal's a is large", "HSE06": 105.0, "DD-PBE0": 107.0, "r²SCAN": 89.5, "PBEsol": 70.2}, {"member": "Sc_Hf, S = 1/2", "note": "on site 2 of O's 4 kinds (2 Hf and 1 Zr at a mean 2.11 Å in the crystal); a small coupling of Zr is rough; the PAW file's error in its metal's a is large", "HSE06": 85.8, "DD-PBE0": 91.1, "r²SCAN": 67.2, "PBEsol": 53.1}, {"member": "Ta_Hf, S = 1/2", "note": "on site 3 of O's 4 kinds (2 Hf and 2 Zr at a mean 2.19 Å in the crystal); a small coupling of Zr is rough; the PAW file's error in its metal's a is large; never the lowest charge", "HSE06": 21.8, "DD-PBE0": 25.9, "PBEsol": 21.9}, {"member": "Ti_Hf, S = 1", "note": "on site 2 of O's 4 kinds (2 Hf and 1 Zr at a mean 2.11 Å in the crystal); a small coupling of Zr is rough; the PAW file's error in its metal's a is large", "HSE06": -1.43, "DD-PBE0": -1.44, "r²SCAN": -1.22, "PBEsol": -1.87}, {"member": "W_Hf, S = 1", "note": "on site 2 of O's 4 kinds (2 Hf and 1 Zr at a mean 2.11 Å in the crystal); a small coupling of Zr is rough; the PAW file's error in its metal's a is large", "HSE06": -10.5, "DD-PBE0": -10.5, "r²SCAN": -8.99, "PBEsol": -11.8}, {"member": "Y_Hf, S = 1/2", "note": "on site 1 of O's 4 kinds (1 Hf and 2 Zr at a mean 2.11 Å in the crystal); a small coupling of Zr is rough; the PAW file's error in its metal's a is large; never the lowest charge", "HSE06": 97.9, "DD-PBE0": 99.9, "r²SCAN": 83.7, "PBEsol": 67.3}, {"member": "Y_Zr, S = 1/2", "note": "on site 1 of O's 4 kinds (1 Hf and 2 Zr at a mean 2.11 Å in the crystal); a small coupling of Zr is rough; the PAW file's error in its metal's a is large; never the lowest charge", "HSE06": 115.0, "DD-PBE0": 116.0, "r²SCAN": 94.6, "PBEsol": 71.6}]}]}